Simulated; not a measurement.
{"series": "Solutes and the host's own atoms diffusing along the (11-21)[1-100] symmetric tilt boundary of Ti (hcp)", "what_changes": "the moving element", "about": "These values are gathered from the members' own records, and the series may have further members that aren't given here. A pair of members is compared in the methods that have both. The methods disagree on it if two put it in opposite orders, each by more than any stated margin, and it's otherwise too close to tell if one is within that margin. Signs are counted likewise. A percentage is null where the mean size is within the margin. Agreement between methods doesn't show that they're right.", "quantities": [{"quantity": "activation energy in the easiest direction, in eV", "methods_and_checks": ["r²SCAN forms and saddles in the DFT code, from a learned potential's search, with the other methods as single points on those structures, scaled to their own lattices. They're at 0 K, with one defect in a small periodic cell. Each activation energy counts from the lowest state in its own cell, so a boundary that binds the mover can have a higher one than the crystal and still carry more. H, B, C, N and O were made to travel only as interstitials. This sort missed its lab check, of activation energies in metals. Differences between guests in one metal were off by 0.41 eV, or 148% of their measured size. Differences between metals' self-diffusion were off by 0.50 eV, or 54% of their measured size. Most guests' measurements are of the triple product, which includes segregation, and were compared with the route's top over the guest in the perfect crystal. The median of three of our higher-energy boundaries stood for a polycrystal. Each was taken in its easiest direction, though a real polycrystal needs the harder ones too."], "members": [{"member": "H", "r²SCAN": 0.31, "PBEsol": 0.3, "RPBE": 0.31}, {"member": "N", "note": "For N on a site, at the boundary: in its lowest form the two sides have sheared by 0.4 Å, which one defect couldn't do to a wide boundary, so its energy depends on the cell's coverage. For N on a site, at the boundary: the final single point at its lowest form is magnetic, which lowers it by 0.10 eV in r²SCAN, and it wasn't relaxed in that state. For N as an interstitial, at the boundary: at its highest point in either direction the two sides have sheared by 0.5 Å, which one defect couldn't do to a wide boundary, so that barrier may depend on the cell's width.", "r²SCAN": 1.93, "PBEsol": 1.92, "RPBE": 2.02}, {"member": "O", "r²SCAN": 1.76, "PBEsol": 1.93, "RPBE": 2.14}, {"member": "Ti's own atoms", "r²SCAN": 1.87, "PBEsol": 1.71, "RPBE": 1.6}], "agreement": {"margin": 0.05, "all methods": {"on_each_member's_sign": {"agree": 4, "disagree": 0}, "on_each_pair's_order": {"agree": 4, "disagree": 2}}, "PBEsol against r²SCAN": {"on_each_member's_sign": {"agree": 4, "disagree": 0}, "on_each_pair's_order": {"agree": 4, "disagree": 1, "too_close_to_tell": 1}, "mean_difference": -0.0025, "mean_absolute_difference_as_percent_of_the_mean_size": 6.0, "mean_absolute_difference_in_changes_between_members_as_percent_of_their_mean_size": 19.9}, "RPBE against r²SCAN": {"on_each_member's_sign": {"agree": 4, "disagree": 0}, "on_each_pair's_order": {"agree": 4, "disagree": 2}, "mean_difference": 0.05, "mean_absolute_difference_as_percent_of_the_mean_size": 12.6, "mean_absolute_difference_in_changes_between_members_as_percent_of_their_mean_size": 41.0}}}, {"quantity": "segregation energy of the lowest state, in eV (negative where it's bound)", "methods_and_checks": ["r²SCAN forms and saddles in the DFT code, from a learned potential's search, with the other methods as single points on those structures, scaled to their own lattices. They're at 0 K, with one defect in a small periodic cell. Each activation energy counts from the lowest state in its own cell, so a boundary that binds the mover can have a higher one than the crystal and still carry more. H, B, C, N and O were made to travel only as interstitials. This sort missed its lab check, of activation energies in metals. Differences between guests in one metal were off by 0.41 eV, or 148% of their measured size. Differences between metals' self-diffusion were off by 0.50 eV, or 54% of their measured size. Most guests' measurements are of the triple product, which includes segregation, and were compared with the route's top over the guest in the perfect crystal. The median of three of our higher-energy boundaries stood for a polycrystal. Each was taken in its easiest direction, though a real polycrystal needs the harder ones too."], "members": [{"member": "H", "r²SCAN": 0.0, "PBEsol": 0.17, "RPBE": 0.42}, {"member": "N", "note": "For N on a site, at the boundary: in its lowest form the two sides have sheared by 0.4 Å, which one defect couldn't do to a wide boundary, so its energy depends on the cell's coverage. For N on a site, at the boundary: the final single point at its lowest form is magnetic, which lowers it by 0.10 eV in r²SCAN, and it wasn't relaxed in that state. For N as an interstitial, at the boundary: at its highest point in either direction the two sides have sheared by 0.5 Å, which one defect couldn't do to a wide boundary, so that barrier may depend on the cell's width.", "r²SCAN": 0.06, "PBEsol": -0.04, "RPBE": -0.1}, {"member": "O", "r²SCAN": 0.02, "PBEsol": -0.04, "RPBE": -0.09}], "agreement": {"margin": 0.05, "all methods": {"on_each_member's_sign": {"agree": 0, "disagree": 1, "too_close_to_tell": 2}, "on_each_pair's_order": {"agree": 0, "disagree": 1, "too_close_to_tell": 2}}, "PBEsol against r²SCAN": {"on_each_member's_sign": {"agree": 0, "disagree": 0, "too_close_to_tell": 3}, "on_each_pair's_order": {"agree": 0, "disagree": 1, "too_close_to_tell": 2}, "mean_difference": 0.00333, "mean_absolute_difference_as_percent_of_the_mean_size": null, "mean_absolute_difference_in_changes_between_members_as_percent_of_their_mean_size": null}, "RPBE against r²SCAN": {"on_each_member's_sign": {"agree": 0, "disagree": 1, "too_close_to_tell": 2}, "on_each_pair's_order": {"agree": 0, "disagree": 1, "too_close_to_tell": 2}, "mean_difference": 0.05, "mean_absolute_difference_as_percent_of_the_mean_size": null, "mean_absolute_difference_in_changes_between_members_as_percent_of_their_mean_size": null}}}, {"quantity": "activation energy in the easiest direction less the perfect crystal's, in eV", "methods_and_checks": ["r²SCAN forms and saddles in the DFT code, from a learned potential's search, with the other methods as single points on those structures, scaled to their own lattices. They're at 0 K, with one defect in a small periodic cell. Each activation energy counts from the lowest state in its own cell, so a boundary that binds the mover can have a higher one than the crystal and still carry more. H, B, C, N and O were made to travel only as interstitials. This sort missed its lab check, of activation energies in metals. Differences between guests in one metal were off by 0.41 eV, or 148% of their measured size. Differences between metals' self-diffusion were off by 0.50 eV, or 54% of their measured size. Most guests' measurements are of the triple product, which includes segregation, and were compared with the route's top over the guest in the perfect crystal. The median of three of our higher-energy boundaries stood for a polycrystal. Each was taken in its easiest direction, though a real polycrystal needs the harder ones too."], "members": [{"member": "H", "r²SCAN": -0.24, "PBEsol": -0.23, "RPBE": -0.15}, {"member": "N", "note": "For N on a site, at the boundary: in its lowest form the two sides have sheared by 0.4 Å, which one defect couldn't do to a wide boundary, so its energy depends on the cell's coverage. For N on a site, at the boundary: the final single point at its lowest form is magnetic, which lowers it by 0.10 eV in r²SCAN, and it wasn't relaxed in that state. For N as an interstitial, at the boundary: at its highest point in either direction the two sides have sheared by 0.5 Å, which one defect couldn't do to a wide boundary, so that barrier may depend on the cell's width.", "r²SCAN": -0.57, "PBEsol": -0.46, "RPBE": -0.28}, {"member": "O", "r²SCAN": -0.5, "PBEsol": -0.27, "RPBE": 0.2}, {"member": "Ti's own atoms", "r²SCAN": -0.98, "PBEsol": -0.94, "RPBE": -1.07}], "agreement": {"margin": 0.05, "all methods": {"on_each_member's_sign": {"agree": 3, "disagree": 1}, "on_each_pair's_order": {"agree": 5, "disagree": 1}}, "PBEsol against r²SCAN": {"on_each_member's_sign": {"agree": 4, "disagree": 0}, "on_each_pair's_order": {"agree": 5, "disagree": 0, "too_close_to_tell": 1}, "mean_difference": 0.0975, "mean_absolute_difference_as_percent_of_the_mean_size": 17.0, "mean_absolute_difference_in_changes_between_members_as_percent_of_their_mean_size": 31.9}, "RPBE against r²SCAN": {"on_each_member's_sign": {"agree": 3, "disagree": 1}, "on_each_pair's_order": {"agree": 5, "disagree": 1}, "mean_difference": 0.247, "mean_absolute_difference_as_percent_of_the_mean_size": 51.1, "mean_absolute_difference_in_changes_between_members_as_percent_of_their_mean_size": 112.2}}}, {"quantity": "activation energy of that mover's dilute flux in the easiest direction less the perfect crystal's, in eV (with the segregation energy counted)", "methods_and_checks": ["r²SCAN forms and saddles in the DFT code, from a learned potential's search, with the other methods as single points on those structures, scaled to their own lattices. They're at 0 K, with one defect in a small periodic cell. Each activation energy counts from the lowest state in its own cell, so a boundary that binds the mover can have a higher one than the crystal and still carry more. H, B, C, N and O were made to travel only as interstitials. This sort missed its lab check, of activation energies in metals. Differences between guests in one metal were off by 0.41 eV, or 148% of their measured size. Differences between metals' self-diffusion were off by 0.50 eV, or 54% of their measured size. Most guests' measurements are of the triple product, which includes segregation, and were compared with the route's top over the guest in the perfect crystal. The median of three of our higher-energy boundaries stood for a polycrystal. Each was taken in its easiest direction, though a real polycrystal needs the harder ones too."], "members": [{"member": "H", "r²SCAN": -0.23, "PBEsol": -0.07, "RPBE": 0.27}, {"member": "N", "note": "For N on a site, at the boundary: in its lowest form the two sides have sheared by 0.4 Å, which one defect couldn't do to a wide boundary, so its energy depends on the cell's coverage. For N on a site, at the boundary: the final single point at its lowest form is magnetic, which lowers it by 0.10 eV in r²SCAN, and it wasn't relaxed in that state. For N as an interstitial, at the boundary: at its highest point in either direction the two sides have sheared by 0.5 Å, which one defect couldn't do to a wide boundary, so that barrier may depend on the cell's width.", "r²SCAN": -0.51, "PBEsol": -0.51, "RPBE": -0.39}, {"member": "O", "r²SCAN": -0.48, "PBEsol": -0.31, "RPBE": 0.12}], "agreement": {"margin": 0.05, "all methods": {"on_each_member's_sign": {"agree": 1, "disagree": 2}, "on_each_pair's_order": {"agree": 2, "disagree": 0, "too_close_to_tell": 1}}, "PBEsol against r²SCAN": {"on_each_member's_sign": {"agree": 3, "disagree": 0}, "on_each_pair's_order": {"agree": 2, "disagree": 0, "too_close_to_tell": 1}, "mean_difference": 0.11, "mean_absolute_difference_as_percent_of_the_mean_size": 27.0, "mean_absolute_difference_in_changes_between_members_as_percent_of_their_mean_size": 60.7}, "RPBE against r²SCAN": {"on_each_member's_sign": {"agree": 1, "disagree": 2}, "on_each_pair's_order": {"agree": 2, "disagree": 0, "too_close_to_tell": 1}, "mean_difference": 0.407, "mean_absolute_difference_as_percent_of_the_mean_size": 100.0, "mean_absolute_difference_in_changes_between_members_as_percent_of_their_mean_size": 171.4}}}]}